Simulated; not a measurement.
{"formula": "Ti3Ni7As4", "space_group": "C2/m", "property": "Bader charges", "method": {"name": "r²SCAN, with Bader's analysis of the density", "program": "our DFT code", "known_error": "In our tests on over 100 crystals, our DFT code's and VASP's mean charges of an element differed by 0.01 e in the median, and by about 0.3 e at most, in perchlorates, where our DFT code's match a calculation with all the electrons."}, "notes": ["Sites are numbered by element in the order of the structure's list, and are given only where an element's atoms differ by 0.05 e or more.", "A Bader charge is not an oxidation state: in a salt it's usually smaller, and in an alloy it also counts how the atoms share the space.", "Our own script averages the atoms' charges, and gives any maximum of the density on a bond between two like atoms of a non-metal or metalloid to those atoms.", "Electrons between the atoms, as in an electride, count as an atom's unless the density has a maximum there."], "structure": {"cell": {"a": 13.829, "b": 3.698, "c": 8.619, "beta": 124.81}, "sites": [["Ti", "2a", 0, 0, 0], ["Ti", "4i", 0.3226, 0, 0.3295], ["Ni", "2c", 0, 0, 0.5], ["Ni", "4i", 0.1672, 0, 0.4363], ["Ni", "4i", 0.3119, 0, 0.9838], ["Ni", "4i", 0.4839, 0, 0.6862], ["As", "4i", 0.1073, 0, 0.8232], ["As", "4i", 0.3416, 0, 0.7492]], "relaxed_in": "r²SCAN", "starting_structure": "a guess, made by putting other elements into another crystal's structure, and relaxing or resizing it with learned potentials"}, "values": {"mean_charges_e": {"Ti": 1.48, "Ni": -0.19, "As": -0.78}, "charges_of_unlike_sites_e": {"Ni1": -0.32, "Ni2": -0.19, "Ni3": -0.13, "Ni4": -0.19, "As1": -0.65, "As2": -0.9}, "mean_basin_volumes_Å3": {"Ti": 10.2, "Ni": 11.8, "As": 17.0}}, "ground_state": {"method": "r²SCAN", "program": "our DFT code", "energy_above_hull_meV_per_atom": 12, "magnetic_order": "none"}, "run_times": {"this_property": ["Our DFT code, r²SCAN single point with Bader charges (14 atoms, 540 k-points): 22 s on 16 vCPUs (AMD EPYC)."]}}